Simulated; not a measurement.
{"series": "Be in conducting borides, oxides and phosphides, on a non-metal's site", "what_changes": "the host", "about": "These values are gathered from the members' own records, and the series may have further members that aren't given here. A pair of members is compared in the methods that have both. The methods disagree on it if two put it in opposite orders, each by more than any stated margin, and it's otherwise too close to tell if one is within that margin. Signs are counted likewise. A percentage is null where the mean size is within the margin. Agreement between methods doesn't show that they're right.", "quantities": [{"quantity": "the solution energy from the guest's element, with the replaced atom going to its own pure element, in eV", "methods_and_checks": [{"for": ["TiB₂ (B site)", "ZrB₂ (B site)", "NbB₂ (B site)", "MoP (P site)", "HfB₂ (B site)", "TaB₂ (B site)", "IrO₂ (O site)"], "about": "Calculated in the DFT code at 0 K, at r²SCAN's structures, which began from a learned potential's search. The other methods are single points. These solution energies haven't been checked against measurements."}, {"for": ["RuO₂ (O site)"], "about": "The other methods are single points. These solution energies haven't been checked against measurements."}], "members": [{"member": "TiB₂ (B site)", "note": "Its own record lists a doubt.", "r²SCAN": 1.31, "PBEsol": 1.4, "RPBE": 1.25, "optB86b-vdW": 1.32}, {"member": "ZrB₂ (B site)", "note": "Its own record lists a doubt.", "r²SCAN": 0.85, "PBEsol": 0.97, "RPBE": 0.83, "optB86b-vdW": 0.89}, {"member": "NbB₂ (B site)", "note": "Its own record lists a doubt.", "r²SCAN": -0.04, "PBEsol": 0.09, "RPBE": 0.0, "optB86b-vdW": 0.02}, {"member": "MoP (P site)", "r²SCAN": 1.68, "PBEsol": 1.64, "RPBE": 1.38, "optB86b-vdW": 1.54}, {"member": "RuO₂ (O site)"}, {"member": "HfB₂ (B site)", "note": "Its own record lists a doubt.", "r²SCAN": 0.71, "PBEsol": 0.84, "RPBE": 0.67, "optB86b-vdW": 0.75}, {"member": "TaB₂ (B site)", "note": "Its own record lists a doubt.", "r²SCAN": -0.32, "PBEsol": -0.17, "RPBE": -0.27, "optB86b-vdW": -0.24}, {"member": "IrO₂ (O site)", "r²SCAN": 1.81, "PBEsol": 2.06, "RPBE": 1.43, "optB86b-vdW": 1.95}]}]}